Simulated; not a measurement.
{"reaction": "Ti(N(CH3)2)3Cp + CH3 → Ti(CH3NCH2)(N(CH3)2)2Cp + CH4", "what": "Abstraction in the gas: CH3 takes H from C.", "abbreviations": {"Cp": "cyclopentadienyl, C5H5"}, "about": "One reaction of two uncharged molecules in the gas. The first is a precursor for atomic layer or chemical vapour deposition, a fragment of one or the product of its earlier exchanges, and the other a co-reactant, etchant, by-product or radical that it may meet. Such reactions run where doses overlap, and are only analogues of those on a surface. The reaction was listed by rule, so the same pair may react faster in another way, and its molecules may never have been made. Each is taken as a monomer, though some, such as BH3 and many of Al's, dimerise. Formulas show which atoms are joined, and no multiple bonds.", "method": {"program": "PySCF 2.15.1, in Gaussian basis sets with density fitting. Elements beyond Kr have scalar-relativistic core potentials, and lighter ones no relativity.", "search": "The learned potential OrbMol-v2 searched each molecule's shapes, conformers and spins. It sought the path from random guesses with the bonds half made, and by drawing the free molecules together, and followed each saddle down on both sides. Isomers of one complex are taken to interconvert freely.", "structures": "The lowest few forms of each molecule and the lowest path's saddles were relaxed in ωB97X-D3(BJ), in def2-TZVP with def2-SVP on C and H. So were that path's intermediates, and the reactants' complex and the deepest one where the potential binds them by over 34 kJ/mol, in one whole spin. That functional also gave the harmonic vibrations (by finite differences), the dipoles, the Mayer bond orders and the Hirshfeld charges, whose free atoms are spherical, spin-restricted Hartree–Fock ones.", "energies": "Single points on those structures in def2-TZVPD, with no counterpoise correction. ωB97M-V is the main method, and each molecule has the spin that is lowest in it. Open shells are unrestricted, and so is a singlet saddle, pair's complex or molecule with a partly filled d shell, where ωB97X-D3(BJ) finds that lower. Those states were tested for stability only in that functional, from which the others start. The d⁰ molecules of Cr, Ru and Os were tested too, unless a doubt says otherwise, but are taken as open shells only where all four functionals prefer that by 8 kJ/mol or more, since exact exchange favours it. Other singlet molecules are restricted and untested. r²SCAN has no exact exchange, and usually puts barriers too low. Spin–orbit coupling is left out, but for the levels of free O, OH and halogen atoms, which are from separate first-order PBE0 runs in our DFT code.", "thermal_terms": "Ideal gases at 1 bar, of rigid rotors with unscaled harmonic vibrations, each in one conformer. The entropy of modes under about 100 cm⁻¹ is damped by Grimme's formula. All the methods share these terms.", "rates": "Transition-state theory from the free reactants over each saddle, with Eckart's tunnelling. That is in series with their meeting, as hard spheres 5 Å across, and with the products' parting, by detailed balance with such a meeting (or for a single product, with its falling apart at kT/h). They're forward rates, in the limit of high pressure, with any complex in a steady state. An error of 10 kJ/mol changes one eightfold at 300 °C. The shared entropies' error can be tenfold too, and isn't in the spread."}, "known_errors": ["Against measurements on small molecules, ωB97M-V missed three of our five marks. Its reaction enthalpies are off by 7 kJ/mol on average (8%) in 27 cases with no transition metal, which passed, and by 20 (24%) in 14 with one, which missed. Its 16 rates of abstraction are off threefold on average, which passed. Its 12 other rates are off twentyfold, and their changes between like cases by 106%, which missed. The worst are its only two of transition metals: Ti(NMe2)4 with NH3 is ten million times too slow, for no known reason, and Fe(CO)4 with H2, which changes spin, 20,000 times too fast. Its 20 activation energies are off by 7 kJ/mol (42%), which missed. In that order CCSD(T), which lacks that Ti case, is off by 6%, 16%, elevenfold, eightfold and 21%. Four more cases have no calculated rate. Nearly all the rates are of silanes and germanes, and none is of Mo, W, Ru, Rh or Ir, nor of an exchange between centres, a silylation, an addition to an oxo or a transfer of O.", "In 47 random cases with a rate, most of them small, a separate search from other random starts gave one over ten times higher in 1 (2%), by 300,000 times, and over ten times lower in 2.", "DFT refines only the potential's lowest saddle for a stage, unless that fails. "], "molecules": {"Ti(N(CH3)2)3Cp": {"spin": "singlet", "reacting_bonds": ["C–H 1.11 Å, order 0.95"], "dipole_D": 0.39, "symmetry_number": 1}, "CH3": {"spin": "doublet", "dipole_D": 0.0, "symmetry_number": 6}, "Ti(CH3NCH2)(N(CH3)2)2Cp": {"spin": "doublet", "dipole_D": 4.36, "symmetry_number": 1}, "CH4": {"spin": "singlet", "reacting_bonds": ["C–H 1.10 Å, order 1.00"], "dipole_D": 0.0, "symmetry_number": 12}}, "reaction_enthalpy_at_298_K_kJ_mol": {"ωB97M-V": -119.9, "PW6B95-D3(BJ)": -110.9, "PBE0-D3(BJ)": -92.3, "r²SCAN-D4": -66.4, "range": "53.5 kJ/mol, 55% of their mean size", "signs": "agree"}, "of_which_zero_point_kJ_mol": 6.2, "reaction_entropy_at_298_K_J_mol_K": -2.0, "ωB97M-V_reaction_free_energy_at_1_bar_kJ_mol": {"100 °C": -118.9, "200 °C": -118.2, "300 °C": -117.3, "400 °C": -116.3}, "paths": [{"whole_spin": "doublet", "tries": 224, "path": "The lowest found. A lower one may exist.", "stages": [{"saddle_between": "the reactants' complex and the products' complex, by descents on the potential, whose saddle is like this one", "imaginary_mode_cm-1": "1312i", "enthalpy_over_the_free_reactants_at_298_K_kJ_mol": {"ωB97M-V": 28.2, "PW6B95-D3(BJ)": 13.1, "PBE0-D3(BJ)": 10.5, "r²SCAN-D4": 9.3, "range": "18.9 kJ/mol, 124% of their mean size", "signs": "agree"}, "of_which_zero_point_kJ_mol": -1.2, "entropy_at_298_K_J_mol_K": -149.1, "parting": ["C–H 1.25 Å, order 0.64"], "forming": ["C–H 1.51 Å, order 0.39"], "charge_on_the_first_reactants_atoms_e": 0.06, "spin_on_them": 0.42, "structure_Å": "Ti 0.00 0.00 0.00; C -0.68 -0.52 3.00; H -1.71 -0.67 3.39; H -0.22 -1.50 2.89; H -0.12 0.03 3.79; N -0.70 0.22 1.76; C -1.33 1.52 1.95; H -2.35 1.40 2.37; H -0.76 2.15 2.65; H -1.42 2.06 1.00; C -2.92 -0.06 -0.66; H -3.55 0.73 -1.10; H -3.36 -1.04 -0.95; H -2.97 0.02 0.43; N -1.55 0.05 -1.11; C -1.45 -0.09 -2.55; H -0.41 0.03 -2.89; H -2.05 0.68 -3.06; H -1.82 -1.08 -2.90; C 1.91 2.18 0.47; H 2.00 1.58 1.38; H 2.88 2.11 -0.08; H 1.79 3.24 0.78; N 0.79 1.74 -0.33; C 0.57 2.53 -1.48; H 1.38 2.22 -2.38; H 0.75 3.61 -1.32; H -0.42 2.36 -1.92; C 1.61 -1.52 0.94; H 1.94 -1.38 1.97; C 0.49 -2.28 0.52; H -0.19 -2.84 1.15; C 0.40 -2.19 -0.89; H -0.36 -2.64 -1.52; C 1.44 -1.34 -1.34; H 1.64 -1.03 -2.36; C 2.20 -0.94 -0.20; H 3.06 -0.28 -0.22; C 2.38 1.70 -3.40; H 2.76 2.60 -3.89; H 3.12 1.18 -2.78; H 1.79 1.05 -4.05"}], "lowest_complexes_found": [{"what": "the reactants' complex", "enthalpy_over_the_free_reactants_at_298_K_kJ_mol": {"ωB97M-V": -8.9, "PW6B95-D3(BJ)": -10.5, "PBE0-D3(BJ)": -7.6, "r²SCAN-D4": -6.4, "range": "4.1 kJ/mol, 49% of their mean size", "signs": "agree"}, "entropy_at_298_K_J_mol_K": -119.6, "parting": ["C–H 1.11 Å, order 0.95"], "forming": ["C–H 3.07 Å, order 0.00"], "charge_on_the_first_reactants_atoms_e": -0.01, "spin_on_them": 0.03}]}], "rates": {"°C": [100, 200, 300, 400], "log10_rate_constant_cm3_per_molecule_and_s": {"ωB97M-V": [-17.7, -16.9, -16.3, -15.9], "PW6B95-D3(BJ)": [-15.7, -15.3, -15.0, -14.7], "PBE0-D3(BJ)": [-15.3, -15.0, -14.7, -14.5], "r²SCAN-D4": [-15.1, -14.9, -14.6, -14.4], "range": [2.6, 2.0, 1.7, 1.5]}, "ωB97M-V_log10_chance_per_collision": [-8.5, -7.7, -7.2, -6.8], "ωB97M-V_limited_at_300_°C_by": "a saddle", "ωB97M-V_tunnelling_factor_at_the_highest_saddle": [3.2, 2.0, 1.6, 1.4]}, "run_times": ["search over shapes, conformers and spins, with the learned potential OrbMol-v2, 2 runs (37 to 38 atoms): 267 to 296 s each on 16 vCPUs (AMD EPYC, Intel Xeon).", "ωB97X-D3(BJ) relaxations and vibrations, and single points in four functionals, in PySCF, 2 runs (37 to 38 atoms): 7,321 to 14,229 s each on 16 vCPUs (AMD EPYC, Intel Xeon).", "search over shapes, conformers and spins, with the learned potential OrbMol-v2, 2 runs (4 to 5 atoms): 9 to 13 s each on 4 vCPUs (AMD EPYC, Intel Xeon).", "ωB97X-D3(BJ) relaxations and vibrations, and single points in four functionals, in PySCF, 2 runs (4 to 5 atoms): 15 to 17 s each on 4 vCPUs (AMD EPYC).", "search for a reaction's path, with the learned potential OrbMol-v2, 2 runs (42 atoms): 1,809 to 2,585 s each on 16 vCPUs (AMD EPYC, Intel Xeon).", "ωB97X-D3(BJ) saddle search and vibrations, and single points in four functionals, in PySCF (42 atoms): 13,896 s on 32 vCPUs (AMD EPYC).", "ωB97X-D3(BJ) relaxation of a complex, its vibrations, and single points in four functionals, in PySCF (42 atoms): 12,653 s on 32 vCPUs (AMD EPYC)."]}